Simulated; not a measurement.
{"title": "Ordered monolayers of R–PO(OH)₂ (R = benzyl) on bare Au(111)", "method": "Plane-wave PAW DFT in VASP 6.6.1, at 0 K with no vibrations. rev-vdW-DF2 relaxed the structures, and r²SCAN+rVV10, optB88-vdW and BEEF-vdW are single points on those. The three vdW-DFs use VASP's recommended PAW datasets at 500 eV, and r²SCAN+rVV10 harder ones at 600 eV. The single points have real-space projectors, a dipole correction and on a metal a finer mesh of k-points than the relaxations. Smearing is Gaussian, of 0.15 eV on a metal and otherwise 0.03, and energies are extrapolated to none. At each density, rigid molecules with extended chains were packed from random starts, the learned potential PET-MAD-S with D3 relaxed and varied the best of those, and DFT relaxed the lowest few. The free molecule is the lowest of up to four conformers, with its chain extended. A second search on the potential began from the lowest arrangements of the heads and their protons that it had found with ethyl tails.", "known_errors": "This kind of calculation missed our marks against measured monolayers, each of which was compared at its measured density, or else at the one with the lowest energy per molecule. For 33 layers the change of work function was off by 0.5 to 0.6 eV (69 to 87%, by the functional), mostly too negative, which is about as poor as guessing one value. Only 8 of those were measured from a clean face, and there rev-vdW-DF2 was off by 0.4 eV (56%). The tilts of 22 were off by 23° (109%), mostly too large. The thicknesses of 13 were off by 18%, and the densities of 18 by 19%, both mostly too small. The energies are unchecked. A second, harder search of 55 random layers found a packing over 0.1 eV lower for 3 of them, by up to 0.3 eV (16%). It moved their changes of work function, which depend strongly on the packing, by about 0.14 eV (12%) on average, and by up to 1.6 eV. Finer k-points moved 16 layers' energies by at most 0.02 eV (0.3% on average). The layer is a perfect crystal with at most three molecules in its cell, on a flat face. So small a cell can space the heads unevenly, which overstates a layer's crowding. A real layer has disordered chains, domains and pinholes, and may rebuild the face, as thiolates do on Cu, Ag and Au by binding adatoms. The search started from the stated form of the head, with acidic protons free to move, so another form may be lower. No barrier to forming the layer, or to its falling apart, was calculated. The energies leave out the entropy that a gas loses on binding, and any solvent, so they don't by themselves say which density forms. ", "face": {"name": "bare Au(111)", "made": "The slab was cut from the bulk crystal, with 4 atomic layers. The lowest 2 are held at the bulk's places. It keeps the lattice constants of r²SCAN+rVV10, and was relaxed again in each layer's own cell.", "caveat": "The slab lacks the real face's herringbone reconstruction."}, "molecule": {"formula": "C₇H₉O₃P", "smiles": "OP(=O)(O)Cc1ccccc1", "R": "benzyl"}, "equation": "R–PO(OH)₂ → RPO₃H* + ½ H₂", "notation": "* marks what is on the face, and a negative energy is downhill from the clean face and the gas. A tilt is from the face's normal, and the thickness runs from the clean face's highest atom to each molecule's highest, both other than H, and is averaged over the cell's molecules. The change of work function is that of the vacuum level over the face, against that under the slab.", "layers": [{"molecules_per_nm²": 4.58, "area_per_molecule_Å²": 21.8, "molecules_in_the_cell": 2, "k_points": "5×8", "energy_of_the_equation_per_molecule_eV": {"rev-vdW-DF2": -0.74, "r²SCAN+rVV10": -0.89, "optB88-vdW": -1.02, "BEEF-vdW": -0.19}, "energy_per_area_in_rev-vdW-DF2_eV_per_nm²": -3.4, "change_of_work_function_eV": {"rev-vdW-DF2": -0.29, "r²SCAN+rVV10": -0.1, "optB88-vdW": -0.24, "BEEF-vdW": -0.04}, "work_function_of_the_clean_slab_eV": {"rev-vdW-DF2": 5.48, "r²SCAN+rVV10": 5.29, "optB88-vdW": 5.5, "BEEF-vdW": 5.38}, "tilt_of_each_tail_degrees": [18, 26], "thickness_Å": 8.4, "each_molecule's_bonds_to_the_face_Å": ["O–Au 2.21, O–Au 2.35", "O–Au 2.25, O–Au 2.35"], "packings_relaxed_with_the_potential": 236, "DFT's_other_packings_above_it_eV_per_molecule": [0.12, 0.12]}, {"molecules_per_nm²": 3.92, "area_per_molecule_Å²": 25.5, "molecules_in_the_cell": 2, "k_points": "4×9", "energy_of_the_equation_per_molecule_eV": {"rev-vdW-DF2": -0.74, "r²SCAN+rVV10": -0.91, "optB88-vdW": -0.99, "BEEF-vdW": -0.15}, "energy_per_area_in_rev-vdW-DF2_eV_per_nm²": -2.9, "change_of_work_function_eV": {"rev-vdW-DF2": -0.68, "r²SCAN+rVV10": -0.53, "optB88-vdW": -0.63, "BEEF-vdW": -0.44}, "work_function_of_the_clean_slab_eV": {"rev-vdW-DF2": 5.49, "r²SCAN+rVV10": 5.3, "optB88-vdW": 5.51, "BEEF-vdW": 5.39}, "tilt_of_each_tail_degrees": [49, 49], "thickness_Å": 7.7, "each_molecule's_bonds_to_the_face_Å": ["O–Au 2.21, O–Au 2.30", "O–Au 2.39"], "packings_relaxed_with_the_potential": 236, "DFT's_other_packings_above_it_eV_per_molecule": [0.01, 0.04, 0.04, 0.05]}, {"molecules_per_nm²": 3.43, "area_per_molecule_Å²": 29.1, "molecules_in_the_cell": 1, "k_points": "7×8", "energy_of_the_equation_per_molecule_eV": {"rev-vdW-DF2": -0.82, "r²SCAN+rVV10": -1.0, "optB88-vdW": -1.07, "BEEF-vdW": -0.27}, "energy_per_area_in_rev-vdW-DF2_eV_per_nm²": -2.8, "change_of_work_function_eV": {"rev-vdW-DF2": -0.81, "r²SCAN+rVV10": -0.68, "optB88-vdW": -0.77, "BEEF-vdW": -0.58}, "work_function_of_the_clean_slab_eV": {"rev-vdW-DF2": 5.46, "r²SCAN+rVV10": 5.26, "optB88-vdW": 5.47, "BEEF-vdW": 5.35}, "tilt_of_each_tail_degrees": [66], "thickness_Å": 7.0, "each_molecule's_bonds_to_the_face_Å": ["O–Au 2.26, O–Au 2.41"], "packings_relaxed_with_the_potential": 230, "DFT's_other_packings_above_it_eV_per_molecule": [0.0, 0.03, 0.2]}], "between_the_densities": {"molecules_per_nm²_with_the_lowest_energy_per_molecule": {"rev-vdW-DF2": 3.43, "r²SCAN+rVV10": 3.43, "optB88-vdW": 3.43, "BEEF-vdW": 3.43}, "one_density_is_within_0.05_eV_of_the_lowest_in_every_method": true, "energy_of_each_added_molecule_eV": {"from 3.43 to 3.92 per nm²": {"rev-vdW-DF2": -0.2, "r²SCAN+rVV10": -0.3, "optB88-vdW": -0.5, "BEEF-vdW": 0.7}, "from 3.92 to 4.58 per nm²": {"rev-vdW-DF2": -0.8, "r²SCAN+rVV10": -0.8, "optB88-vdW": -1.2, "BEEF-vdW": -0.4}}, "note": "An added molecule's energy is a small difference between two layers, which magnifies their errors several times."}, "structure_of_one_layer": {"molecules_per_nm²": 4.58, "cell_Å": [[-4.349, 7.533, 0.0], [-4.349, -2.511, 0.0], [0.0, 0.0, 36.0]], "atoms_Å": ["Au -1.45 -0.84 1.00 held", "Au -4.35 5.86 3.37 held", "Au -2.91 5.04 5.70", "Au -5.83 1.69 8.05", "Au -4.35 4.18 1.00 held", "Au -2.90 3.35 3.37 held", "Au -1.45 2.48 5.75", "Au -4.42 -0.84 8.19", "Au -7.25 4.18 1.00 held", "Au -5.80 3.35 3.37 held", "Au -4.35 2.48 5.71", "Au -2.98 1.69 8.18", "Au -2.90 1.67 1.00 held", "Au -1.45 0.84 3.37 held", "Au -0.02 0.00 5.83", "Au -7.30 4.17 8.12", "Au -5.80 1.67 1.00 held", "Au -4.35 0.84 3.37 held", "Au -2.91 -0.01 5.85", "Au -1.50 -0.87 8.23", "Au -4.35 -0.84 1.00 held", "Au -2.90 -1.67 3.37 held", "Au -5.83 5.05 5.73", "Au -4.36 4.19 8.00", "O -7.08 0.09 10.32", "P -5.87 -0.39 11.17", "O -4.56 -0.57 10.38", "O -6.23 -1.74 11.91", "C -5.60 0.86 12.47", "C -5.56 0.35 13.89", "C -6.72 0.28 14.66", "C -6.66 -0.12 16.00", "C -5.43 -0.47 16.57", "C -4.27 -0.42 15.80", "C -4.33 -0.00 14.47", "H -6.03 -2.58 11.35", "H -6.41 1.61 12.35", "H -4.65 1.35 12.20", "H -7.69 0.56 14.23", "H -7.57 -0.17 16.59", "H -5.39 -0.79 17.61", "H -3.30 -0.68 16.23", "H -3.42 0.08 13.88", "O -2.09 -3.80 10.15", "P -1.47 -2.77 11.11", "O -1.31 -1.35 10.52", "O -0.08 -3.32 11.64", "C -2.53 -2.67 12.60", "C -1.84 -2.63 13.93", "C -1.87 -3.77 14.74", "C -1.30 -3.77 16.01", "C -0.66 -2.63 16.49", "C -0.61 -1.49 15.68", "C -1.18 -1.48 14.41", "H 0.48 -3.91 11.03", "H -3.19 -3.55 12.53", "H -3.17 -1.78 12.43", "H -2.39 -4.66 14.39", "H -1.36 -4.68 16.63", "H -0.20 -2.62 17.48", "H -0.11 -0.58 16.04", "H -1.14 -0.58 13.80"]}, "run_times": ["rev-vdW-DF2 relaxation of a molecule in VASP, with the learned potential PET-MAD-S choosing the steps, 4 runs (20 atoms): 367 to 584 s each on 32 vCPUs (AMD EPYC).", "single points of a molecule in VASP, in rev-vdW-DF2, optB88-vdW, BEEF-vdW (20 atoms): 721 s on 32 vCPUs (AMD EPYC).", "single points of a molecule in VASP, in r²SCAN+rVV10 (20 atoms): 303 s on 32 vCPUs (AMD EPYC).", "rev-vdW-DF2 relaxation of a molecule in VASP, with the learned potential PET-MAD-S choosing the steps (2 atoms): 160 s on 8 vCPUs (AMD EPYC).", "single points of a molecule in VASP, in rev-vdW-DF2, optB88-vdW, BEEF-vdW (2 atoms): 206 s on 8 vCPUs (AMD EPYC).", "single points of a molecule in VASP, in r²SCAN+rVV10 (2 atoms): 183 s on 8 vCPUs (AMD EPYC).", "search over packings with the learned potential PET-MAD-S and D3, 12 runs (48 to 66 atoms): 196 to 534 s each on 32 vCPUs (AMD EPYC, Intel Xeon).", "rev-vdW-DF2 relaxation in VASP, with the learned potential PET-MAD-S choosing the steps, 9 runs (62 to 66 atoms): 430 to 1,664 s each on 32 vCPUs (AMD EPYC, Intel Xeon).", "rev-vdW-DF2 relaxation in VASP, with the learned potential PET-MAD-S choosing the steps, 11 runs (16 to 35 atoms): 472 to 1,775 s each on 16 vCPUs (AMD EPYC, Intel Xeon).", "single points in VASP, in rev-vdW-DF2, optB88-vdW, BEEF-vdW, 3 runs (62 to 66 atoms): 833 to 1,916 s each on 32 vCPUs (Intel Xeon).", "single points in VASP, in rev-vdW-DF2, optB88-vdW, BEEF-vdW, 5 runs (16 to 35 atoms): 1,015 to 2,255 s each on 16 vCPUs (AMD EPYC).", "single points in VASP, in r²SCAN+rVV10, 6 runs (16 to 66 atoms): 1,003 to 4,670 s each on 32 vCPUs (AMD EPYC, Intel Xeon).", "single points in VASP, in rev-vdW-DF2, with spin, 2 runs (62 to 66 atoms): 495 to 746 s each on 32 vCPUs (AMD EPYC).", "search over packings with the learned potential PET-MAD-S and D3, 6 runs (28 to 35 atoms): 153 to 351 s each on 16 vCPUs (AMD EPYC, Intel Xeon).", "single points in VASP, in rev-vdW-DF2, with spin (35 atoms): 457 s on 16 vCPUs (AMD EPYC)."]}